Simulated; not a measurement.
{"formula": "Ba2ReO3N", "space_group": "Cmcm", "property": "plasma frequency and Fermi velocity", "method": {"name": "r²SCAN", "program": "The DFT code and BoltzTraP2 26.3.1", "known_error": "In our tests on 28 metals, its plasma frequencies missed the measured ones by 13% in the median and were mostly too high, most of all in the magnets Fe and FeSn, at 1.7 and 2.6 times the measured."}, "notes": ["BoltzTraP2 interpolated the bands from 2948 irreducible k-points. The sums over the Fermi surface are at 300 K, without spin–orbit coupling. The plasma frequency is Drude's, unscreened. All electrons are taken to have one mean free path λ, which isn't calculated. Correlations that make electrons heavier are left out.", "These are the figures of the magnetic order that is given, and can change much with that order.", "The remaining notes are on the crystal's structure and ground state.", "Without a U, r²SCAN can turn an insulating oxide or halide with moments into a metal.", "r²SCAN can give a metal moments that are too large, or that the real one lacks, and can choose the wrong order."], "caution": "The crystal's structure or ground state is in some doubt; see the notes after the results.", "structure": {"cell": {"a": 13.629, "b": 5.638, "c": 5.602}, "sites": [["Ba", "8g", 0.1474, 0.2361, 0.25], ["Re", "4c", 0, 0.721, 0.25], ["O", "4a", 0, 0, 0], ["O", "8g", 0.1521, 0.7494, 0.25], ["N", "4b", 0, 0.5, 0]], "relaxed_in": "r²SCAN", "starting_structure": "a guess, made by putting other elements into another crystal's structure, and relaxing or resizing it with learned potentials"}, "values": {"plasma_frequency_eV": 2.78, "rms_fermi_velocity_1e5_m_per_s": 3.87, "resistivity_times_mean_free_path_1e-16_ohm_m2": 30.8, "lowest_plasma_frequency_eV": 0.76, "highest_plasma_frequency_eV": 4.21, "resistivity_times_mean_free_path_along_best_axis_1e-16_ohm_m2": 15.8, "resistivity_times_mean_free_path_along_worst_axis_1e-16_ohm_m2": 182, "spin_polarisation_of_current_percent": -21}, "ground_state": {"method": "r²SCAN", "program": "dft", "energy_above_hull_meV_per_atom": 0, "magnetic_order": "ferromagnetic", "kind_of_order_is_decided_in_this_method": false}, "notes_on_the_results": {"notes": ["The plasma frequency is 4.21 eV along c, 2.18 along b and 0.76 along a, with a root mean square of 2.78.", "The resistivity times λ is 15.8 × 10⁻¹⁶ Ω m² along c, 34.7 along b and 182 along a, with a harmonic mean of 30.8.", "The mean plasma frequency is 1.74 eV for the majority spin and 2.16 eV for the minority spin, which add in squares. In these sums the two spins have 0.02 and 0.28 states per eV and atom, with root-mean-square velocities of 8.68 and 3.14 × 10⁵ m/s. With one relaxation time, the current's spin polarisation is 21%, in favour of the minority spin.", "The remaining notes are on the crystal's structure and ground state.", "The magnetic order is undecided, since the lowest states are too close to rank with confidence."]}, "run_times": {"this_property": ["r²SCAN single point with band energies, 13 runs (14 atoms, 576 k-points, spin-polarised): from 13 s (bands at 69 k-points) to 1.9 min (bands at 320 k-points) on 16 vCPUs, summing to 11 min.", "BoltzTraP2, band interpolation and Boltzmann transport, 5 runs (14 atoms, 6 bands): from 2 s (69 irreducible k-points) to 30 s (2,948 irreducible k-points) on 4 vCPUs (AMD EPYC), summing to 42 s.", "Together these used 2.9 vCPU-hours."]}}